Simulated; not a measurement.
{"formula": "Pd(SeO3)2", "space_group": "P2_1/c", "property": "orbital make-up of the electronic states", "method": {"name": "r²SCAN, with Löwdin's projections of the states", "program": "our DFT code", "known_error": "In our tests on 61 crystals, our DFT code and VASP agreed within 0.05 eV on a centre and 1 point on a share nine times in ten, but another choice of orbitals often changes a share by 10 to 60% of itself, and typically moves a centre by 0.1 eV, or by 0.3 for an early metal's d and 0.7 for a metal's p."}, "notes": ["Our DFT code projects the states on free atoms' orbitals, made orthogonal by Löwdin's method, and our own script averages over energy, so counts and shares are approximate.", "A shell's centre is the mean energy of the middle 80% of its filled states, over all its element's atoms, and its marks are the means around their 10% and 90% points. Its count includes its share of the bonds, so a formally empty shell has one too.", "What a shell has below the lowest energy that is counted, as in the 2s bands of N, O and F, is left out, so its count can be short.", "Energies are from the valence-band top, and states are counted down to −12 eV. A shell may have gaps between its marks, so its centre is a mean and needn't be a level. Weight in a distant band can pull a mark far out, and the centre too.", "The shares of the highest filled and the lowest empty state are means over any states that are degenerate with them. Those within 0.3 eV can differ, since a flatter band nearby can outweigh that state.", "The rest of the states lies in shells that aren't named, such as most elements' outer s, or in no orbital, as between the atoms. Most metals' empty p shells aren't projected on, so their neighbours' counts and shares take in part of that weight.", "These states are calculated without spin–orbit coupling, which would split Se 4p.", "The remaining notes are on the crystal's structure and ground state.", "In our tests on compounds of Rh, Ir, Pd, Pt or Au with oxygen or a halogen, the gap in r²SCAN was typically 30 to 50% narrower than HSE06's, which may itself be too wide."], "structure": {"cell": {"a": 5.167, "b": 6.817, "c": 8.926, "beta": 124.27}, "sites": [["Pd", "2a", 0, 0, 0], ["Se", "4e", 0.3226, 0.1797, 0.8078], ["O", "4e", 0.1991, 0.0801, 0.2573], ["O", "4e", 0.2847, 0.7319, 0.5816], ["O", "4e", 0.3181, 0.166, 1.0007]], "relaxed_in": "r²SCAN", "starting_structure": "a guess, made by putting other elements into another crystal's structure, and relaxing or resizing it with learned potentials"}, "values": {"filled_shells": {"Pd 4d": {"electrons_per_atom": 7.9, "centre_eV": -3.71, "lower_mark_eV": -6.6, "upper_mark_eV": -0.7}, "Se 4p": {"electrons_per_atom": 2.1, "centre_eV": -4.86, "lower_mark_eV": -6.8, "upper_mark_eV": -1.2}, "O 2p": {"electrons_per_atom": 4.8, "centre_eV": -3.04, "lower_mark_eV": -6.7, "upper_mark_eV": -0.7}}, "shares_within_0.3_eV_of_the_valence_band_top_percent": {"O 2p": 67, "Pd 4d": 21, "Se 4p": 5, "the rest": 6}, "shares_within_0.3_eV_of_the_conduction_band_bottom_percent": {"O 2p": 46, "Pd 4d": 42, "Se 4p": 3, "the rest": 10}, "shares_of_the_highest_filled_state_percent": {"O 2p": 66, "Pd 4d": 24, "Se 4p": 4, "the rest": 6}, "shares_of_the_lowest_empty_state_percent": {"O 2p": 45, "Pd 4d": 42, "Se 4p": 2, "the rest": 11}}, "ground_state": {"method": "r²SCAN", "program": "our DFT code", "energy_above_hull_meV_per_atom": 0, "magnetic_order": "none"}, "run_times": {"this_property": ["Our DFT code, r²SCAN single point with density of states (18 atoms, 80 k-points, 704-point k-mesh for the density of states): 35 s on 16 vCPUs (AMD EPYC)."]}}